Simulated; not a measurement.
{"material": "Fm-3m ScSe(100) on I4/mmm Na₂HgO₂(001)", "family": "metals on semiconductors and insulators", "design": {"substrate": "Na2HgO2", "film": "ScSe", "fit": 1}, "method": "One abrupt interface between two stoichiometric slabs in vacuum, at 0 K, with the film strained to the substrate. Indices are on the axes of each space group's standard setting. Each crystal was relaxed beforehand in r²SCAN+rVV10 in VASP. The learned potential PET-MAD ranked its faces and endings, and with D3 chose the arrangement, and but for magnetic metals and some other magnets set the film's thinning and inner displacements and each slab's far face, which DFT holds as they are. r²SCAN+rVV10 in our DFT code (PAW, 480 eV, dipole correction) relaxed up to 6 Å on each side of the interface, and the same atoms of each slab alone, for up to three pairs of endings. The values are those of the pair with the highest work of separation less the cost of its two cuts, which is the potential's less what the bare slabs gain in DFT. Band edges are those of the unstrained bulk crystals in HSE06, plus any spin–orbit shift from r²SCAN in VASP, lined up by the atoms' potentials in each slab's middle, and followed to the interface along any field there.", "check_against_measurements": {"summary": "The barriers were compared with published measurements on 249 pairs, whatever face was measured and with a pair's two barriers related by its measured gap, and were 0.45 eV off for electrons and 0.53 for holes (root mean square), with the largest misses on wide gaps. Their differences between two substrates under one metal beat predicting none, though for electrons only narrowly without the gaps of over 5 eV, but those between two metals on one substrate didn't: they were 0.44 eV off against 0.38, though 70% of those measured at 0.2 eV or more had the right sign. The works were compared with those of 62 pairs, mostly from liquid drops on ceramics or glass and then raised by 28% (the median by which the solid metals' calculated surface energies exceed their liquids' measured surface tensions), and were 0.76 J/m² too high on average, most of all on nitrides, SiC and diamond, and their differences were worse than predicting none (1.04 against 0.54 J/m²). The dipole is unchecked. Where two metals' barriers were calculated to differ by 0.65 eV or more, the measured difference was typically a third of that, so a ranking of metals is the calculation's, and may not hold in real contacts. The 25 electron barriers that were calculated at 0.6 eV or less, with 1.5 eV or more for holes, were 0.5 eV too low on average. About a fifth of the library was added after this comparison: most of its magnets, ordered alloys and semimetals, every crystal of over 24 atoms, and those with Pr, Nd or a noble gas. Eleven electron barriers with those metals, seven of them Cr's, were then 0.77 eV off, or 0.43 without Cr on BN, which was 2.2 eV too low. Three more were stopped unfinished.", "properties": {"electron barrier": {"bar": "missed, with an error in a change of substrate of 0.63 eV, against a bar of 0.40 and 1.31 for predicting no change", "least_change_taken_as_resolved": "0.65 eV"}, "hole barrier": {"bar": "missed, with an error in a change of substrate of 0.80 eV, against a bar of 0.40 and 1.71 for predicting no change", "least_change_taken_as_resolved": "0.8 eV"}}, "failed": {"a barrier's change between two metals on one substrate": "an error of 0.44 eV, against a bar of 0.40 and 0.38 for predicting no change", "work of separation": "an error in a change of 1.04 J/m², against a bar of 0.45 and 0.54 for predicting no change"}}, "known_limit": "Against measurements of liquid metals on crystals with a gap, this method's works of separation did worse than predicting no change. They are those of ideal, clean faces, and can be many times the measured ones, above all on diamond, SiC and nitrides. Our DFT code often warns that a k-mesh, which is shifted off Γ, lacks the crystal's symmetry. For 107 bulk crystals with that warning, the HSE06 gaps were within 0.1 eV of VASP's. Its effect on the slabs is untested.", "warnings": ["Nothing tests how far the two crystals would react in time, or whether this interface could be grown. Other faces, endings or oxygen contents can give very different values."], "caution": "Some of these results are doubtful; see the notes after them.", "substrate": {"formula": "Na2HgO2", "space_group": "I4/mmm", "lattice_lengths_A": [3.349, 3.349, 13.312], "face": "(001)", "cells_in_the_ending": 1, "outer_planes_before_relaxing": "Na, O at 0.4 Å, Hg at 2.4 Å", "on_the_relaxed_bare_face": "each element's outermost atom lies at a depth of 0.0 Å for Na, 0.3 Å for O and 2.3 Å for Hg", "hse06_gap_eV": 2.79, "r2scan_rvv10_gap_without_spin_orbit_coupling_eV": 1.97, "spin_orbit_coupling_included": true, "bare_ionisation_energy_eV": 4.48, "bare_electron_affinity_eV": 1.68}, "film": {"formula": "ScSe", "space_group": "Fm-3m", "lattice_lengths_A": [5.454, 5.454, 5.454], "face": "(100)", "cells_in_the_ending": 1, "outer_planes_before_relaxing": "ScSe, ScSe at 2.7 Å", "on_the_relaxed_bare_face": "each element's outermost atom lies at a depth of 0.0 Å for Se and 0.6 Å for Sc", "note": "The lattice lengths are the unstrained crystal's, and the bare levels the strained film's.", "bare_work_function_eV": 3.42}, "fit": "4 cells of ScSe(100) on 5 of Na₂HgO₂(001), with [01-1] along [2-10], in 56.1 Å² and 115 atoms; the film is strained by −2.9% and −2.9% in the plane and +0.9% along its normal", "values": {"electron_barrier_eV": 1.65, "hole_barrier_eV": 1.14, "work_of_separation_J_per_m2": 0.68, "shortest_distance_across_A": 1.76, "interface_dipole_eV": 0.09}, "standard_errors": {}, "definitions": {"electron_barrier_eV": "The substrate's conduction edge less the Fermi level.", "hole_barrier_eV": "The Fermi level less the substrate's valence edge.", "work_of_separation_J_per_m2": "The energy to part the interface into two relaxed slabs, with the film still strained.", "shortest_distance_across_A": "The shortest distance between an atom of the substrate and one of the film.", "interface_dipole_eV": "How far joining raises the film's levels against the substrate's, from where a common vacuum level puts them."}, "search": ["the learned potential PET-MAD, with D3's dispersion, relaxed 32 placings, and has a work of separation of 0.85 J/m² for this one", "Na₂HgO₂ ends, before relaxing and in one cell of its face, in Na, O at 0.4 Å, Hg at 2.4 Å", "ScSe ends, before relaxing and in one cell of its face, in ScSe, ScSe at 2.7 Å"], "other_endings": [], "bonding": "shortest distance across 1.76 Å (Sc–O, the film's atom first); contacts within 1.17 times their covalent radii and 0.7 Å of both atoms' shortest: Sc–O 1.8 per nm² at 1.76 Å, Se–Na 7.1 per nm² at 3.33 Å, Sc–Na 3.6 per nm² at 3.72–3.93 Å", "structure": {"cell_A": [[3.349, 6.698, 0.0], [-6.698, 3.349, 0.0], [0.0, 0.0, 46.08]], "symbols": "Na O Hg O Na Na O Hg O Na Na O Hg O Na Na O Hg O Na Na O Hg O Na Na O Hg O Na Na O Hg O Na Na O Hg O Na Na O Hg O Na Na O Hg O Na Na O Hg O Na Na O Hg O Na Na O Hg O Na Na O Hg O Na Na O Hg O Na Sc Se Sc Se Sc Se Sc Se Sc Se Sc Se Sc Se Sc Se Sc Se Sc Se Sc Se Sc Se Sc Se Sc Se Sc Se Sc Se Sc Se Sc Se Sc Se Sc Se", "substrate_atoms": 75, "positions_from_the_learned_potential_A": [[-1.67, 5.02, 6.87], [0.01, 6.7, 7.19], [-3.34, 3.35, 9.18], [-3.35, 3.35, 11.17], [-1.67, 5.02, 11.53], [-3.35, 3.35, 13.45], [-1.67, 5.02, 13.82], [-1.67, 5.02, 15.82], [-1.67, 5.02, 17.81], [-3.35, 3.35, 18.18], [-1.67, 5.03, 20.11], [-0.0, 6.7, 20.37], [-3.34, 3.3, 22.49], [-3.35, 3.3, 24.5], [-1.71, 5.02, 24.84], [-1.67, 8.37, 6.87], [-3.34, 3.35, 7.19], [-3.34, 6.7, 9.18], [-3.35, 6.7, 11.17], [-1.67, 8.37, 11.53], [-3.35, 6.7, 13.45], [-1.67, 8.37, 13.82], [-1.67, 8.37, 15.82], [-1.67, 8.37, 17.81], [-3.35, 6.7, 18.18], [-1.67, 8.37, 20.11], [-3.35, 3.35, 20.51], [-3.29, 6.71, 22.49], [-3.3, 6.71, 24.5], [-1.68, 8.4, 24.84], [-5.02, 5.02, 6.87], [-3.34, 6.7, 7.19], [-6.69, 3.35, 9.18], [3.35, 6.7, 11.17], [-5.02, 5.02, 11.53], [-6.7, 3.35, 13.45], [-5.02, 5.02, 13.82], [-5.02, 5.02, 15.82], [-5.02, 5.02, 17.81], [-6.7, 3.35, 18.18], [-5.03, 5.03, 20.14], [-3.34, 6.7, 20.51], [3.29, 6.69, 22.49], [3.29, 6.69, 24.5], [-5.03, 5.03, 24.73], [1.68, 5.02, 6.87], [-6.69, 3.35, 7.19], [0.01, 3.35, 9.18], [-0.0, 3.35, 11.17], [1.67, 5.02, 11.53], [0.0, 3.35, 13.45], [1.67, 5.02, 13.82], [1.67, 5.02, 15.82], [1.67, 5.02, 17.81], [0.0, 3.35, 18.18], [1.67, 5.03, 20.11], [-0.0, 0.0, 20.51], [-0.01, 3.41, 22.49], [-0.01, 3.4, 24.49], [1.67, 5.0, 24.84], [-1.67, 1.67, 6.87], [0.01, 3.35, 7.19], [0.01, 6.7, 9.18], [-0.0, 6.7, 11.17], [-1.67, 1.67, 11.53], [0.0, 6.7, 13.45], [-1.67, 1.67, 13.82], [-1.67, 1.67, 15.82], [-1.67, 1.67, 17.81], [0.0, 6.7, 18.18], [-1.68, 1.67, 20.11], [0.0, 3.36, 20.51], [0.01, 6.7, 22.45], [-0.01, 6.7, 25.69], [-1.65, 1.68, 24.84], [-5.04, 5.03, 38.77], [-2.53, 5.86, 39.21], [-2.52, 5.86, 36.4], [-5.04, 5.03, 36.19], [-5.03, 5.04, 33.53], [-2.52, 5.87, 33.53], [-2.54, 5.85, 30.72], [-5.04, 5.03, 30.9], [-5.04, 5.03, 28.36], [-2.56, 5.85, 27.91], [-3.37, 8.38, 38.77], [-4.2, 2.52, 39.21], [-4.2, 2.51, 36.4], [-3.36, 8.37, 36.19], [-3.36, 8.39, 33.53], [-4.19, 2.53, 33.53], [-4.2, 2.54, 30.72], [-3.36, 8.38, 30.87], [-3.36, 8.38, 28.3], [-4.21, 2.54, 27.91], [-1.69, 3.35, 38.77], [0.82, 4.19, 39.21], [0.82, 4.19, 36.4], [-1.69, 3.35, 36.19], [-1.68, 3.36, 33.53], [0.83, 4.2, 33.53], [0.84, 4.17, 30.72], [-1.69, 3.35, 30.87], [-1.69, 3.35, 28.3], [0.84, 4.16, 27.91], [-0.02, 6.7, 38.77], [-0.85, 0.84, 39.21], [-0.85, 0.84, 36.4], [-0.01, 6.7, 36.19], [-0.01, 6.71, 33.53], [-0.85, 0.85, 33.53], [-0.83, 0.85, 30.72], [-0.01, 6.7, 30.75], [-0.01, 6.7, 27.46], [-0.82, 0.86, 27.91]], "relaxed_positions_A": [[-1.67, 5.02, 6.87], [0.01, 6.7, 7.19], [-3.34, 3.35, 9.18], [-3.35, 3.35, 11.17], [-1.67, 5.02, 11.53], [-3.35, 3.35, 13.45], [-1.67, 5.02, 13.82], [-1.67, 5.02, 15.82], [-1.67, 5.02, 17.81], [-3.35, 3.35, 18.18], [-1.67, 5.04, 20.12], [-0.0, 6.7, 20.38], [-3.34, 3.32, 22.5], [-3.35, 3.31, 24.49], [-1.69, 5.03, 24.85], [-1.67, 8.37, 6.87], [-3.34, 3.35, 7.19], [-3.34, 6.7, 9.18], [-3.35, 6.7, 11.17], [-1.67, 8.37, 11.53], [-3.35, 6.7, 13.45], [-1.67, 8.37, 13.82], [-1.67, 8.37, 15.82], [-1.67, 8.37, 17.81], [-3.35, 6.7, 18.18], [-1.66, 8.37, 20.12], [-3.34, 3.36, 20.52], [-3.32, 6.71, 22.5], [-3.31, 6.7, 24.49], [-1.67, 8.39, 24.85], [-5.02, 5.02, 6.87], [-3.34, 6.7, 7.19], [-6.69, 3.35, 9.18], [3.35, 6.7, 11.17], [-5.02, 5.02, 11.53], [-6.7, 3.35, 13.45], [-5.02, 5.02, 13.82], [-5.02, 5.02, 15.82], [-5.02, 5.02, 17.81], [-6.7, 3.35, 18.18], [-5.02, 5.02, 20.14], [-3.36, 6.7, 20.52], [3.31, 6.69, 22.5], [3.3, 6.7, 24.5], [-5.03, 5.03, 24.71], [1.68, 5.02, 6.87], [-6.69, 3.35, 7.19], [0.01, 3.35, 9.18], [-0.0, 3.35, 11.17], [1.67, 5.02, 11.53], [0.0, 3.35, 13.45], [1.67, 5.02, 13.82], [1.67, 5.02, 15.82], [1.67, 5.02, 17.81], [0.0, 3.35, 18.18], [1.66, 5.03, 20.12], [0.01, -0.0, 20.52], [-0.02, 3.38, 22.5], [-0.01, 3.4, 24.49], [1.66, 5.01, 24.85], [-1.67, 1.67, 6.87], [0.01, 3.35, 7.19], [0.01, 6.7, 9.18], [-0.0, 6.7, 11.17], [-1.67, 1.67, 11.53], [0.0, 6.7, 13.45], [-1.67, 1.67, 13.82], [-1.67, 1.67, 15.82], [-1.67, 1.67, 17.81], [0.0, 6.7, 18.18], [-1.68, 1.66, 20.12], [-0.01, 3.34, 20.52], [-0.0, 6.7, 22.49], [-0.01, 6.7, 25.76], [-1.66, 1.67, 24.85], [-5.04, 5.02, 38.86], [-2.53, 5.86, 39.3], [-2.53, 5.85, 36.49], [-5.04, 5.02, 36.28], [-5.03, 5.03, 33.62], [-2.52, 5.87, 33.62], [-2.57, 5.85, 30.75], [-5.03, 5.03, 31.0], [-5.03, 5.03, 28.44], [-2.55, 5.85, 27.96], [-3.37, 8.37, 38.86], [-4.21, 2.51, 39.3], [-4.2, 2.51, 36.49], [-3.37, 8.37, 36.28], [-3.36, 8.38, 33.62], [-4.2, 2.52, 33.62], [-4.21, 2.56, 30.75], [-3.36, 8.38, 30.97], [-3.36, 8.38, 28.4], [-4.21, 2.54, 27.96], [-1.69, 3.35, 38.86], [0.82, 4.18, 39.3], [0.82, 4.18, 36.49], [-1.69, 3.34, 36.28], [-1.69, 3.35, 33.62], [0.83, 4.19, 33.62], [0.84, 4.14, 30.75], [-1.69, 3.35, 30.97], [-1.69, 3.35, 28.4], [0.84, 4.16, 27.96], [-0.02, 6.69, 38.86], [-0.86, 0.83, 39.3], [-0.85, 0.83, 36.49], [-0.02, 6.69, 36.28], [-0.01, 6.7, 33.62], [-0.85, 0.84, 33.62], [-0.8, 0.86, 30.75], [-0.01, 6.7, 30.84], [-0.01, 6.7, 27.51], [-0.82, 0.85, 27.96]], "largest_force_eV_per_A": 0.037}, "notes_on_the_results": {"warnings": ["The joined cell has rearranged, moving an atom of O in Na₂HgO₂ by 1.3 Å, and another search could end elsewhere.", "The crystals have begun to react or mix, and the values include that. These atoms have lost at least half of their shortest bonds to their own crystal, and are bonded to the other: 1 O of Na₂HgO₂ (from Hg to Sc)."]}, "run_times": ["structure search with the learned potential PET-MAD and D3 (115 atoms): 145 s on 16 vCPUs (AMD EPYC).", "r²SCAN+rVV10 potentials and edges of a bulk crystal in our DFT code (5 atoms): 4 s on 16 vCPUs (AMD EPYC).", "HSE06 band edges of a bulk crystal in our DFT code (5 atoms): 7 s on 16 vCPUs (AMD EPYC).", "r²SCAN+rVV10 relaxation of a slab in our DFT code, 3 runs (40 to 115 atoms): 45 to 221 s each on 16 vCPUs (AMD EPYC, Intel Xeon).", "r²SCAN+rVV10 single point of a slab in our DFT code, 3 runs (40 to 115 atoms): 24 to 308 s each on 16 vCPUs (AMD EPYC, Intel Xeon)."]}